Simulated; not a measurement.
{"formula": "VSe2", "space_group": "P-6m2", "property": "effective masses", "method": {"name": "r²SCAN+rVV10 without spin–orbit coupling or phonons, as the bare bands' conductivity masses, averaged over each edge's carriers at 300 K", "program": "The DFT code and BoltzTraP2 26.3.1", "known_error": "We have no test on magnets, whose masses depend strongly on the functional."}, "notes": ["A carrier's mass is the harmonic mean over directions.", "The distance to the next band is the least at one k-point, among the states within 0.1 eV of the edge.", "A density-of-states mass is that of one band with both spins which would hold as many carriers.", "The moments are held in their order, which a real crystal may have lost at 300 K. Another order, even of nearly the same energy, can halve or double a heavy mass.", "Values are capped at 50 mₑ. A heavier mass is only rough, and the interpolation's noise can make it far too light.", "The remaining notes are on the crystal's structure and ground state.", "r²SCAN+rVV10 can choose the wrong magnetic order, or give one to a crystal that really has none."], "caution": "Some of these results are doubtful; see the notes after them.", "structure": {"cell": {"a": 3.337, "c": 25.547}, "sites": [["V", "1a", 0, 0, 0], ["V", "1d", "1/3", "2/3", 0.5], ["V", "2g", 0, 0, 0.2498], ["Se", "2g", 0, 0, 0.4381], ["Se", "2h", "1/3", "2/3", 0.0619], ["Se", "2i", "2/3", "1/3", 0.188], ["Se", "2i", "2/3", "1/3", 0.3118]], "relaxed_in": "r²SCAN+rVV10", "starting_structure": "a guess, made by putting other elements into a known structure and scaling its cell"}, "values": {"electron_mass_mₑ": 1.3, "electron_masses_by_direction_mₑ": {"in the ab plane": 0.86, "along c": "over 50"}, "electron_density_of_states_mass_mₑ": 2.8, "effective_density_of_conduction_states_at_300_K_per_cm3": 1.2e+20, "conduction_bottom_at": "H", "distance_to_the_next_conduction_band_of_its_spin_eV": 0.0, "distance_to_the_conduction_bottom_of_the_other_spin_eV": 0.02, "hole_mass_mₑ": 2.2, "hole_masses_by_direction_mₑ": {"in the ab plane": 1.9, "along c": 3.4}, "hole_density_of_states_mass_mₑ": 1.4, "effective_density_of_valence_states_at_300_K_per_cm3": 4.2e+19, "valence_top_at": "Γ", "distance_to_the_next_valence_band_of_its_spin_eV": 0.0, "distance_to_the_valence_top_of_the_other_spin_eV": 0.03}, "ground_state": {"method": "r²SCAN+rVV10", "program": "dft", "energy_above_hull_meV_per_atom": 6, "magnetic_order": "ferrimagnetic", "kind_of_order_is_decided_in_this_method": false}, "notes_on_the_results": {"notes": ["Electrons, whose edge lies at H: 0.86 mₑ in the ab plane and 240 along c, with a harmonic mean of 1.29. Their density-of-states mass, that of one band with both spins which would hold as many carriers as all their valleys do, is 2.78 mₑ. At the edge's own wavevector, the next band of its spin lies 0.08 eV higher. Among the states within 0.1 eV of the edge, that vertical distance falls to zero. The other spin's edge lies about 0.02 eV higher.", "The gap of these bands, 0.27 eV, is well under HSE06's, 0.63, but HSE06 can overstate the gaps of such compounds, so either may be the nearer.", "The real crystal may be a metal, without these band edges.", "The remaining notes are on the crystal's structure and ground state.", "The magnetic order is undecided, since the lowest states are too close to rank with confidence. Its opposed V moments are equal, as in an antiferromagnet, and it counts as ferrimagnetic only because no symmetry relates their sites.", "Calculated moments can open a gap as narrow as this crystal's in one that is really a metal, as r²SCAN's do in TaSe₂, though a real gap may also be wider."]}, "run_times": {"this_property": ["r²SCAN+rVV10 single point with band energies, 7 runs (12 atoms, 242 k-points, spin-polarised): from 14 s (bands at 1 k-point) to 2.5 min (bands at 320 k-points) on 16 vCPUs (Intel Xeon), summing to 6.2 min.", "BoltzTraP2, band interpolation and Boltzmann transport (12 atoms, 14 bands, 220 irreducible k-points): 27 s on 4 vCPUs (Intel Xeon).", "Together these used 1.7 vCPU-hours."]}}